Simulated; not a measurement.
{"reaction": "Ru(C2H5)Cp(CO)2 + SiCl(OSiH3)3 → Ru(C2H5)Cl(CO)2 + Si(OSiH3)3(cyclo[CHCHCHCHCH])", "site": "SiCl(OSiH3)3 stands for a chloride. The surface is silica.", "what": "Exchange. It breaks Ru–C and Si–Cl, and makes Ru–Cl and Si–C.", "abbreviations": {"Cp": "cyclopentadienyl, C5H5"}, "about": "In area-selective deposition, unwanted growth often starts at a few sites or flaws of the surface that should stay bare. This is one first reaction at such a site, of a precursor, a fragment of one, an inhibitor, a co-reactant or a by-product. The second reactant is a small molecule that stands for one site of a surface, and its other groups only cap the bonds that would go on into the solid. It's free in the gas, so it lacks the solid's stiffness, crowding and neighbouring sites, and a cap that bends round and binds can set a value or a trend. Each molecule is taken as a monomer, though some dimerise, as many of Al's do. The entropies and rates are those of two free molecules, so they don't give a chance of sticking to a surface. The reaction was listed by rule, so the same pair may react faster in another way, and its molecules may never have been made. A complex may be held by a cap, and needn't be the lowest. Formulas show which atoms were joined at the start, and no multiple bonds.", "method": {"program": "PySCF 2.15.1, in Gaussian basis sets with density fitting. Elements beyond Kr have scalar-relativistic core potentials, and lighter ones no relativity.", "search": "The learned potential OrbMol-v2 searched each molecule's shapes, conformers and spins. It sought the path from random guesses with the bonds half made, and by drawing the free molecules together, and followed each saddle down on both sides. Isomers of one complex are taken to interconvert freely.", "structures": "The lowest few forms of each molecule and the lowest path's saddles were relaxed in ωB97X-D3(BJ), in def2-TZVP with def2-SVP on C and H. So were that path's intermediates, and the reactants' complex and the deepest one where the potential binds them by over 34 kJ/mol, in one whole spin. That functional also gave the harmonic vibrations (by finite differences), the dipoles, the Mayer bond orders and the Hirshfeld charges, whose free atoms are spherical, spin-restricted Hartree–Fock ones.", "energies": "Single points on those structures in def2-TZVPD, with no counterpoise correction. ωB97M-V is the main method, and each molecule has the spin that is lowest in it. Open shells are unrestricted, and so is a singlet saddle, pair's complex or molecule with a partly filled d shell, where ωB97X-D3(BJ) finds that lower. Those states were tested for stability only in that functional, from which the others start. The d⁰ molecules of Cr, Ru and Os were tested too, unless a doubt says otherwise, but are taken as open shells only where all four functionals prefer that by 8 kJ/mol or more, since exact exchange favours it. Other singlet molecules are restricted and untested. r²SCAN has no exact exchange, and usually puts barriers too low. Spin–orbit coupling is left out, but for the levels of free O, OH and halogen atoms, which are from separate first-order PBE0 runs in our DFT code.", "thermal_terms": "Ideal gases at 1 bar, of rigid rotors with unscaled harmonic vibrations, each in one conformer. The entropy of modes under about 100 cm⁻¹ is damped by Grimme's formula. All the methods share these terms.", "rates": "Transition-state theory from the free reactants over each saddle, with Eckart's tunnelling. That is in series with their meeting, as hard spheres 5 Å across, and with the products' parting, by detailed balance with such a meeting (or for a single product, with its falling apart at kT/h). They're forward rates, in the limit of high pressure, with any complex in a steady state. An error of 10 kJ/mol changes one eightfold at 300 °C. The shared entropies' error can be tenfold too, and isn't in the spread."}, "known_errors": ["Against measurements on small molecules, ωB97M-V missed three of our five marks. Its reaction enthalpies are off by 7 kJ/mol on average (8%) in 27 cases with no transition metal, which passed, and by 20 (24%) in 14 with one, which missed. Its 16 rates of abstraction are off threefold on average, which passed. Its 12 other rates are off twentyfold, and their changes between like cases by 106%, which missed. The worst are its only two of transition metals: Ti(NMe2)4 with NH3 is ten million times too slow, for no known reason, and Fe(CO)4 with H2, which changes spin, 20,000 times too fast. Its 20 activation energies are off by 7 kJ/mol (42%), which missed. In that order CCSD(T), which lacks that Ti case, is off by 6%, 16%, elevenfold, eightfold and 21%. Four more cases have no calculated rate. Nearly all the rates are of silanes and germanes, and none is of Mo, W, Ru, Rh or Ir, nor of an exchange between centres, a silylation, an addition to an oxo or a transfer of O.", "In 47 random cases with a rate, most of them small, a separate search from other random starts gave one over ten times higher in 1 (2%), by 300,000 times, and over ten times lower in 2.", "DFT refines only the potential's lowest saddle for a stage, unless that fails. ", "No site's model was checked against a measurement on a surface. So a small difference between two sites may be chance."], "molecules": {"Ru(C2H5)Cp(CO)2": {"spin": "singlet", "reacting_bonds": ["Ru–C 2.25 Å, order 0.38; summed over that group's 5 donor atoms, 1.82"], "charges_e": ["Ru +0.33"], "dipole_D": 2.94, "symmetry_number": 1}, "SiCl(OSiH3)3": {"spin": "singlet", "reacting_bonds": ["Si–Cl 2.06 Å, order 1.12"], "charges_e": ["Si +0.57"], "dipole_D": 0.12, "symmetry_number": 3}, "Ru(C2H5)Cl(CO)2": {"spin": "singlet", "reacting_bonds": ["Ru–Cl 2.32 Å, order 0.84"], "charges_e": ["Ru +0.35"], "dipole_D": 3.84, "symmetry_number": 1}, "Si(OSiH3)3(cyclo[CHCHCHCHCH])": {"spin": "singlet", "reacting_bonds": ["Si–C 1.87 Å, order 0.98"], "charges_e": ["Si +0.56"], "dipole_D": 0.71, "symmetry_number": 1}}, "reaction_enthalpy_at_298_K_kJ_mol": {"ωB97M-V": 171.8, "PW6B95-D3(BJ)": 163.1, "PBE0-D3(BJ)": 159.6, "r²SCAN-D4": 157.3, "range": "14.5 kJ/mol, 9% of their mean size", "signs": "agree"}, "of_which_zero_point_kJ_mol": -3.0, "reaction_entropy_at_298_K_J_mol_K": 2.2, "ωB97M-V_reaction_free_energy_at_1_bar_kJ_mol": {"100 °C": 170.4, "200 °C": 169.2, "300 °C": 167.9, "400 °C": 166.4}, "paths": [{"whole_spin": "singlet", "tries": 248, "path": "The lowest found. A lower one may exist.", "stages": [{"saddle_between": "the reactants' complex and the products' complex, by descents on the potential, whose saddle is like this one", "imaginary_mode_cm-1": "66i", "enthalpy_over_the_free_reactants_at_298_K_kJ_mol": {"ωB97M-V": 191.0, "PW6B95-D3(BJ)": 185.8, "PBE0-D3(BJ)": 197.7, "r²SCAN-D4": 201.4, "range": "15.6 kJ/mol, 8% of their mean size", "signs": "agree"}, "of_which_zero_point_kJ_mol": 4.9, "entropy_at_298_K_J_mol_K": -248.9, "parting": ["Ru–C 2.25 Å, order 0.38; summed over that group's 5 donor atoms, 1.56", "Si–Cl 2.76 Å, order 0.34"], "forming": ["Ru–Cl 3.34 Å, order 0.12", "Si–C 1.95 Å, order 0.81"], "charge_on_the_first_reactants_atoms_e": 0.52, "structure_Å": "Ru 0.00 0.00 0.00; C 2.05 0.40 0.34; H 2.63 -0.35 -0.22; H 2.30 1.38 -0.11; C 2.48 0.42 1.80; H 1.85 1.08 2.41; H 2.46 -0.59 2.25; H 3.52 0.79 1.89; C 0.52 -2.10 0.61; H 1.55 -2.44 0.55; C -0.09 -1.45 1.77; H 0.40 -1.24 2.71; C -1.40 -1.15 1.45; H -2.12 -0.64 2.09; C -1.76 -1.71 0.11; H -2.48 -2.55 0.24; C -0.43 -2.20 -0.39; H -0.29 -2.66 -1.36; C 0.44 0.52 -1.75; O 0.73 0.82 -2.82; C -0.24 1.82 0.55; O -0.24 2.90 0.91; Si -2.78 1.93 -2.43; H -2.59 2.14 -3.89; H -1.79 2.79 -1.74; H -4.18 2.27 -2.09; O -2.43 0.32 -2.22; Si -2.90 -0.90 -1.26; Cl -3.07 1.21 0.51; O -2.64 -2.17 -2.30; Si -2.37 -2.13 -3.92; H -3.35 -1.28 -4.63; H -2.46 -3.52 -4.42; H -0.99 -1.62 -4.19; O -4.45 -1.05 -0.87; Si -5.65 -0.40 0.05; H -5.97 1.00 -0.32; H -5.36 -0.54 1.50; H -6.84 -1.24 -0.25"}], "lowest_complexes_found": [{"what": "the reactants' complex", "enthalpy_over_the_free_reactants_at_298_K_kJ_mol": {"ωB97M-V": -24.0, "PW6B95-D3(BJ)": -29.5, "PBE0-D3(BJ)": -24.1, "r²SCAN-D4": -21.4, "range": "8.1 kJ/mol, 33% of their mean size", "signs": "agree"}, "entropy_at_298_K_J_mol_K": -201.9, "parting": ["Ru–C 2.25 Å, order 0.38; summed over that group's 5 donor atoms, 1.84", "Si–Cl 2.04 Å, order 1.17"], "forming": ["Ru–Cl 4.48 Å, order 0.00", "Si–C 4.32 Å, order 0.00"], "charge_on_the_first_reactants_atoms_e": 0.04}]}], "rates": {"°C": [100, 200, 300, 400], "log10_rate_constant_cm3_per_molecule_and_s": {"ωB97M-V": [-46.0, -40.1, -36.1, -33.3], "PW6B95-D3(BJ)": [-45.3, -39.5, -35.6, -32.9], "PBE0-D3(BJ)": [-47.0, -40.8, -36.7, -33.8], "r²SCAN-D4": [-47.5, -41.2, -37.1, -34.1], "range": [2.2, 1.7, 1.5, 1.2]}, "ωB97M-V_log10_chance_per_collision": [-36.4, -30.4, -26.5, -23.7], "ωB97M-V_limited_at_300_°C_by": "a saddle", "ωB97M-V_tunnelling_factor_at_the_highest_saddle": [1.0, 1.0, 1.0, 1.0]}, "run_times": ["search over shapes, conformers and spins, with the learned potential OrbMol-v2, 3 runs (13 to 22 atoms): 50 to 219 s each on 4 vCPUs (AMD EPYC, Intel Xeon).", "ωB97X-D3(BJ) relaxations and vibrations, and single points in four functionals, in PySCF, 2 runs (13 to 22 atoms): 989 to 4,046 s each on 8 vCPUs (AMD EPYC).", "ωB97X-D3(BJ) relaxations and vibrations, and single points in four functionals, in PySCF, 2 runs (17 to 26 atoms): 846 to 2,479 s each on 16 vCPUs (AMD EPYC).", "search over shapes, conformers and spins, with the learned potential OrbMol-v2 (26 atoms): 172 s on 16 vCPUs (AMD EPYC).", "search for a reaction's path, with the learned potential OrbMol-v2, 2 runs (39 atoms): 3,189 to 4,432 s each on 16 vCPUs (AMD EPYC).", "ωB97X-D3(BJ) saddle search and vibrations, and single points in four functionals, in PySCF (39 atoms): 15,040 s on 32 vCPUs (AMD EPYC).", "ωB97X-D3(BJ) relaxation of a complex, its vibrations, and single points in four functionals, in PySCF (39 atoms): 22,421 s on 32 vCPUs (Intel Xeon)."]}